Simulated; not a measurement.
{"series": "Thermal ALD on Mo₅Si₃(110) from MoF5", "what_changes": "the co-reactant", "about": "These values are gathered from the members' own records, and the series may have further members that aren't given here. A pair of members is compared in the methods that have both. The methods disagree on it if two put it in opposite orders, each by more than any stated margin, and it's otherwise too close to tell if one is within that margin. Signs are counted likewise. A percentage is null where the mean size is within the margin. Agreement between methods doesn't show that they're right.", "quantities": [{"quantity": "the lowest temperature at which the film grows, limited or not, in K", "methods_and_checks": ["Our own mean-field simulations of thermal ALD on one face of the film, every 25 °C from 50 to 650 °C, with rate constants from plane-wave DFT: rev-vdW-DF2's structures and vibrations, and each functional's single points. Doses are 10 Pa of the precursor for 2 s and 100 Pa of each co-reactant for 10 s. optB88-vdW is close kin to rev-vdW-DF2, and RPBE has no dispersion, which can give a molecule a false barrier to landing. The model has only the film's own surface and buries free carbon only where a quantity says so, so it can miss the decomposition that ends a real window. It assumes that by-products never return, so that an uphill cycle can run, that a dose of Si or B limits itself, and that just one layer of a compound film can react in a cycle, and mixes freely. It also assumes that H and a co-reactant's own species don't crowd the precursor's, though in DFT's layers they do. Many windows rest on that, so a note gives rev-vdW-DF2's value with shared crowding where it differs. Each cycle has its own list of steps, whose choice can change a carbon-bearing precursor's growth hundreds of times, and decide whether there is any. A full layer can jam, since a step's products need their whole size in it, which can give a false lack of growth. Growth can be very sensitive to those sizes: making one residue 7% smaller cut one cycle's a hundredfold, and giving fragments that differ only in H their own sizes, in place of one, moved some onsets by over 200 K, in several functionals alike. Growth counts as the film's where it's near its composition, the precursor doesn't go on depositing with its residues, and no one foreign solid stays favoured, with over one atom a nm² of its foreign elements on the face, through all the doses (in unlimited growth, the precursor's) of the last cycle, or of most of the last ones where they swing. One usually is after some dose, so a real film may be impure. Growth doesn't count as self-limited where a longer dose of the precursor, or of a co-reactant with Al or Zn, was found to raise the deposit steeply, to several layers. All four functionals put every checked deposition from a halide, a carbonyl or RuO4 too far uphill, by about half of its enthalpy's mean size, so a lack of growth, or etching, may be false even where they agree. This model missed our pass mark against published processes (70% of each outcome right, and temperatures within 50 K, better than guessing their median and 75% in order). So did an earlier version, whose cases guided its changes. It ran at its own doses, on flat faces, and is fitted to no case, but wasn't built blind to any. Growth counted, self-limited or not, at any temperature that the paper tried, unless one foreign solid stayed favoured. The figures are rev-vdW-DF2's. Its new cases are too few for a pass. Of 6 processes that grew the metal, it grew it in 3, but all of those are just old cases with one more dose. In 6 that grew an oxide or a nitride, it grew no metal, but nothing else either. For 7 precursors, its temperatures of decomposition were a mean 219 K from the published ones (42% of the absolute temperature; +162 K with its sign), or 120 K (23%; +40 K) if their carbon can become graphite, against 85 K for guessing their median. Many of the published ones are only upper bounds, and one is disputed. On the old cases, which are no test of the changes, it grew the metal in 19 of the 24 that did (RPBE in 4, and rev-vdW-DF2 in 2 if every adsorbate crowds every other), and wrongly in 3 of the 11 that didn't. It was off by 78 K (16%; +58 K) in 18 lowest reported temperatures of growth, against 47 K for guessing, and by 267 K (50%; +255 K) in 8 of decomposition, or 126 K (24%; +37 K) with graphite, against 86 K. Temperatures outside 50 to 650 °C count as those ends, and without graphite 9 of the 15 precursors didn't decompose below 650 °C. Most of the processes that grew the metal burn the ligands of Ru, Rh or Ir, and none confirms the model's growth from a chloride, or of a silicide or an aluminide. The model also missed our pass mark on published processes for Co, Cu, Ni, Pt, W and four nitrides, with no silicide or aluminide among them. They were listed beforehand, but the model was then changed after runs on closely related cycles, and a few weren't calculated. In rev-vdW-DF2 it grew the metal in 13 of 15 that did (7 if every adsorbate crowds every other, and 4 in RPBE), though two of those were only a Cu precursor's own decomposition. The count stayed at 13 until more of nitrogen's steps were added, which made it 14, but that came after these results had been seen, so the gain is no test. It grew the metal in just 2 of 12 more that had been set aside as poorer tests. It grew a conducting nitride in 2 of 10 that did, and only from 450 °C. Of 28 that gave an oxide, another nitride or nothing, it wrongly grew the conductor in 11 (4 with that crowding), and nothing in 14. With O₂ or O₃ as the only co-reactant, all 12 processes of Co, Cu, Ni and W really gave oxides, but it gave the metal in 7. It was off by a mean 122 K (23% of the absolute temperature; +89 K with its sign) in 11 lowest reported temperatures of growth, most of all on the nitrides, against 79 K for guessing their median. In 11 temperatures of decomposition, many only bounds and none on Cu or Ni, it was off by 264 K (51%; +264 K), or 135 K (26%; +84 K) with graphite, against 66 K. Those figures count as 650 °C the 2 that didn't grow below that, and the 7 that didn't decompose (1 with graphite)."], "members": [{"member": "Si2Cl6 and then H2", "note": "None up to 923 K in rev-vdW-DF2, r²SCAN+rVV10, optB88-vdW and RPBE. Any metal from the precursor by itself grows at this compound face's rates, though it would soon cover the face, so such growth may be false. MoF4 leaves as fast as its vapour pressure in the model allows at 100 to 150 °C in rev-vdW-DF2; 200 to 275 °C in r²SCAN+rVV10; 150 to 225 °C in optB88-vdW. That rate is an upper bound, and the pressure can be several powers of ten off, so any etching, onset or end of growth there is unsure. Growth counts as self-limited at 525 to 625 °C in r²SCAN+rVV10, though it's unlimited at a lower temperature. Only thresholds tell the two apart, so it may still rise in step with the dose. Near or below the simulated amounts of F*, DFT's layers rebuild the face or react, so their saturation is unsure, and a real face may go on reacting."}, {"member": "Si2H6", "note": "None up to 923 K in rev-vdW-DF2, r²SCAN+rVV10, optB88-vdW and RPBE. Any metal from the precursor by itself grows at this compound face's rates, though it would soon cover the face, so such growth may be false. MoF4 leaves as fast as its vapour pressure in the model allows at 100 to 150 °C in rev-vdW-DF2; 200 to 275 °C in r²SCAN+rVV10; 150 to 225 °C in optB88-vdW. That rate is an upper bound, and the pressure can be several powers of ten off, so any etching, onset or end of growth there is unsure. Growth counts as self-limited at 300 to 650 °C in r²SCAN+rVV10, though it's unlimited at a lower temperature. Only thresholds tell the two apart, so it may still rise in step with the dose. At 250 °C in rev-vdW-DF2 the cycles don't settle, but swing, and their mean is given. Such swings need the model's uniform layer, and may not be real. In rev-vdW-DF2 at 250 to 400 °C a dose converts or removes nearly all of the main solid in the one layer within reach, so with a deeper reach it might go on. Near or below the simulated amounts of F*, DFT's layers rebuild the face or react, so their saturation is unsure, and a real face may go on reacting."}, {"member": "Si3H8", "note": "None up to 923 K in rev-vdW-DF2, r²SCAN+rVV10, optB88-vdW and RPBE. Any metal from the precursor by itself grows at this compound face's rates, though it would soon cover the face, so such growth may be false. MoF4 leaves as fast as its vapour pressure in the model allows at 100 to 150 °C in rev-vdW-DF2; 200 to 275 °C in r²SCAN+rVV10; 150 to 225 °C in optB88-vdW. That rate is an upper bound, and the pressure can be several powers of ten off, so any etching, onset or end of growth there is unsure. Growth counts as self-limited at 300 to 650 °C in r²SCAN+rVV10, though it's unlimited at a lower temperature. Only thresholds tell the two apart, so it may still rise in step with the dose. In rev-vdW-DF2 at 275 to 400 °C a dose converts or removes nearly all of the main solid in the one layer within reach, so with a deeper reach it might go on. Near or below the simulated amounts of F*, DFT's layers rebuild the face or react, so their saturation is unsure, and a real face may go on reacting."}, {"member": "SiCl4 and then H2", "note": "None up to 923 K in rev-vdW-DF2, r²SCAN+rVV10, optB88-vdW and RPBE. Any metal from the precursor by itself grows at this compound face's rates, though it would soon cover the face, so such growth may be false. MoF4 leaves as fast as its vapour pressure in the model allows at 100 to 150 °C in rev-vdW-DF2; 200 to 275 °C in r²SCAN+rVV10; 150 to 225 °C in optB88-vdW. That rate is an upper bound, and the pressure can be several powers of ten off, so any etching, onset or end of growth there is unsure. Growth counts as self-limited at 575 to 650 °C in r²SCAN+rVV10, though it's unlimited at a lower temperature. Only thresholds tell the two apart, so it may still rise in step with the dose. Near or below the simulated amounts of F*, DFT's layers rebuild the face or react, so their saturation is unsure, and a real face may go on reacting."}, {"member": "SiH2Cl2", "note": "None up to 923 K in rev-vdW-DF2, r²SCAN+rVV10 and RPBE. Any metal from the precursor by itself grows at this compound face's rates, though it would soon cover the face, so such growth may be false. MoF4 leaves as fast as its vapour pressure in the model allows at 100 to 150 °C in rev-vdW-DF2; 200 to 275 °C in r²SCAN+rVV10; 150 to 225 °C in optB88-vdW. That rate is an upper bound, and the pressure can be several powers of ten off, so any etching, onset or end of growth there is unsure. Growth counts as self-limited at 300 to 650 °C in r²SCAN+rVV10; 350 to 650 °C in optB88-vdW, though it's unlimited at a lower temperature. Only thresholds tell the two apart, so it may still rise in step with the dose. Whether the film grows up to 400 °C in rev-vdW-DF2 is reversed if a metal atom can join or leave the film with one halogen, as at a kink. In rev-vdW-DF2 at 250 to 400 °C a dose converts or removes nearly all of the main solid in the one layer within reach, so with a deeper reach it might go on. Near or below the simulated amounts of F*, DFT's layers rebuild the face or react, so their saturation is unsure, and a real face may go on reacting.", "optB88-vdW": 473.0}, {"member": "SiH2I2", "note": "None up to 923 K in rev-vdW-DF2, r²SCAN+rVV10, optB88-vdW and RPBE. Any metal from the precursor by itself grows at this compound face's rates, though it would soon cover the face, so such growth may be false. MoF4 leaves as fast as its vapour pressure in the model allows at 100 to 150 °C in rev-vdW-DF2; 200 to 275 °C in r²SCAN+rVV10; 150 to 225 °C in optB88-vdW. That rate is an upper bound, and the pressure can be several powers of ten off, so any etching, onset or end of growth there is unsure. Growth counts as self-limited at 300 to 650 °C in r²SCAN+rVV10, though it's unlimited at a lower temperature. Only thresholds tell the two apart, so it may still rise in step with the dose. In rev-vdW-DF2 at 250 to 400 °C a dose converts or removes nearly all of the main solid in the one layer within reach, so with a deeper reach it might go on. Near or below the simulated amounts of F*, DFT's layers rebuild the face or react, so their saturation is unsure, and a real face may go on reacting."}, {"member": "SiH3CH3", "note": "None up to 923 K in rev-vdW-DF2, optB88-vdW and RPBE. The cycles already deposit from 498 K in r²SCAN+rVV10 (solid C), and only the favouring of that solid keeps this from counting. How much of it would form wasn't calculated. Any metal from the precursor by itself grows at this compound face's rates, though it would soon cover the face, so such growth may be false. MoF4 leaves as fast as its vapour pressure in the model allows at 100 to 150 °C in rev-vdW-DF2; 200 to 275 °C in r²SCAN+rVV10; 150 to 225 °C in optB88-vdW. That rate is an upper bound, and the pressure can be several powers of ten off, so any etching, onset or end of growth there is unsure. Growth counts as self-limited at 300 to 650 °C in r²SCAN+rVV10; 300 to 650 °C in optB88-vdW, though it's unlimited at a lower temperature. Only thresholds tell the two apart, so it may still rise in step with the dose. In rev-vdW-DF2 at 200 to 400 °C a dose converts or removes nearly all of the main solid in the one layer within reach, so with a deeper reach it might go on. Near or below the simulated amounts of F*, DFT's layers rebuild the face or react, so their saturation is unsure, and a real face may go on reacting.", "r²SCAN+rVV10": 523.0}, {"member": "SiH3Cl", "note": "None up to 923 K in rev-vdW-DF2, optB88-vdW and RPBE. Any metal from the precursor by itself grows at this compound face's rates, though it would soon cover the face, so such growth may be false. MoF4 leaves as fast as its vapour pressure in the model allows at 100 to 150 °C in rev-vdW-DF2; 200 to 275 °C in r²SCAN+rVV10; 150 to 225 °C in optB88-vdW. That rate is an upper bound, and the pressure can be several powers of ten off, so any etching, onset or end of growth there is unsure. Growth counts as self-limited at 300 to 325 and 400 to 650 °C in r²SCAN+rVV10; 350 to 650 °C in optB88-vdW, though it's unlimited at a lower temperature. Only thresholds tell the two apart, so it may still rise in step with the dose. In rev-vdW-DF2 at 275 to 400 °C a dose converts or removes nearly all of the main solid in the one layer within reach, so with a deeper reach it might go on. Near or below the simulated amounts of F*, DFT's layers rebuild the face or react, so their saturation is unsure, and a real face may go on reacting.", "r²SCAN+rVV10": 523.0}, {"member": "SiH3N(CH3)2", "note": "None up to 923 K in rev-vdW-DF2, r²SCAN+rVV10, optB88-vdW and RPBE. Any metal from the precursor by itself grows at this compound face's rates, though it would soon cover the face, so such growth may be false. MoF4 leaves as fast as its vapour pressure in the model allows at 100 to 150 °C in rev-vdW-DF2; 200 to 275 °C in r²SCAN+rVV10; 150 to 225 °C in optB88-vdW. That rate is an upper bound, and the pressure can be several powers of ten off, so any etching, onset or end of growth there is unsure. In rev-vdW-DF2 at 325 to 400 °C a dose converts or removes nearly all of the main solid in the one layer within reach, so with a deeper reach it might go on. Near or below the simulated amounts of F*, DFT's layers rebuild the face or react, so their saturation is unsure, and a real face may go on reacting."}, {"member": "SiH4", "note": "None up to 923 K in rev-vdW-DF2, r²SCAN+rVV10, optB88-vdW and RPBE. Any metal from the precursor by itself grows at this compound face's rates, though it would soon cover the face, so such growth may be false. MoF4 leaves as fast as its vapour pressure in the model allows at 100 to 150 °C in rev-vdW-DF2; 200 to 275 °C in r²SCAN+rVV10; 150 to 225 °C in optB88-vdW. That rate is an upper bound, and the pressure can be several powers of ten off, so any etching, onset or end of growth there is unsure. Growth counts as self-limited at 300 to 650 °C in r²SCAN+rVV10, though it's unlimited at a lower temperature. Only thresholds tell the two apart, so it may still rise in step with the dose. In rev-vdW-DF2 at 275 to 400 °C a dose converts or removes nearly all of the main solid in the one layer within reach, so with a deeper reach it might go on. Near or below the simulated amounts of F*, DFT's layers rebuild the face or react, so their saturation is unsure, and a real face may go on reacting."}, {"member": "SiH4 and then H2", "note": "None up to 923 K in rev-vdW-DF2, r²SCAN+rVV10, optB88-vdW and RPBE. Any metal from the precursor by itself grows at this compound face's rates, though it would soon cover the face, so such growth may be false. MoF4 leaves as fast as its vapour pressure in the model allows at 100 to 150 °C in rev-vdW-DF2; 200 to 275 °C in r²SCAN+rVV10; 150 to 225 °C in optB88-vdW. That rate is an upper bound, and the pressure can be several powers of ten off, so any etching, onset or end of growth there is unsure. Growth counts as self-limited at 300 to 650 °C in r²SCAN+rVV10, though it's unlimited at a lower temperature. Only thresholds tell the two apart, so it may still rise in step with the dose. At 250 °C in rev-vdW-DF2 the cycles don't settle, but swing, and their mean is given. Such swings need the model's uniform layer, and may not be real. In rev-vdW-DF2 at 250 to 400 °C a dose converts or removes nearly all of the main solid in the one layer within reach, so with a deeper reach it might go on. Near or below the simulated amounts of F*, DFT's layers rebuild the face or react, so their saturation is unsure, and a real face may go on reacting."}, {"member": "SiHCl3 and then H2", "note": "None up to 923 K in rev-vdW-DF2, r²SCAN+rVV10, optB88-vdW and RPBE. Any metal from the precursor by itself grows at this compound face's rates, though it would soon cover the face, so such growth may be false. MoF4 leaves as fast as its vapour pressure in the model allows at 100 to 150 °C in rev-vdW-DF2; 200 to 275 °C in r²SCAN+rVV10; 150 to 225 °C in optB88-vdW. That rate is an upper bound, and the pressure can be several powers of ten off, so any etching, onset or end of growth there is unsure. Near or below the simulated amounts of F*, DFT's layers rebuild the face or react, so their saturation is unsure, and a real face may go on reacting."}]}, {"quantity": "the width of the film's window of self-limited growth up to 400 °C, in K (25 for each temperature in it)", "methods_and_checks": ["Our own mean-field simulations of thermal ALD on one face of the film, every 25 °C from 50 to 650 °C, with rate constants from plane-wave DFT: rev-vdW-DF2's structures and vibrations, and each functional's single points. Doses are 10 Pa of the precursor for 2 s and 100 Pa of each co-reactant for 10 s. optB88-vdW is close kin to rev-vdW-DF2, and RPBE has no dispersion, which can give a molecule a false barrier to landing. The model has only the film's own surface and buries free carbon only where a quantity says so, so it can miss the decomposition that ends a real window. It assumes that by-products never return, so that an uphill cycle can run, that a dose of Si or B limits itself, and that just one layer of a compound film can react in a cycle, and mixes freely. It also assumes that H and a co-reactant's own species don't crowd the precursor's, though in DFT's layers they do. Many windows rest on that, so a note gives rev-vdW-DF2's value with shared crowding where it differs. Each cycle has its own list of steps, whose choice can change a carbon-bearing precursor's growth hundreds of times, and decide whether there is any. A full layer can jam, since a step's products need their whole size in it, which can give a false lack of growth. Growth can be very sensitive to those sizes: making one residue 7% smaller cut one cycle's a hundredfold, and giving fragments that differ only in H their own sizes, in place of one, moved some onsets by over 200 K, in several functionals alike. Growth counts as the film's where it's near its composition, the precursor doesn't go on depositing with its residues, and no one foreign solid stays favoured, with over one atom a nm² of its foreign elements on the face, through all the doses (in unlimited growth, the precursor's) of the last cycle, or of most of the last ones where they swing. One usually is after some dose, so a real film may be impure. Growth doesn't count as self-limited where a longer dose of the precursor, or of a co-reactant with Al or Zn, was found to raise the deposit steeply, to several layers. All four functionals put every checked deposition from a halide, a carbonyl or RuO4 too far uphill, by about half of its enthalpy's mean size, so a lack of growth, or etching, may be false even where they agree. This model missed our pass mark against published processes (70% of each outcome right, and temperatures within 50 K, better than guessing their median and 75% in order). So did an earlier version, whose cases guided its changes. It ran at its own doses, on flat faces, and is fitted to no case, but wasn't built blind to any. Growth counted, self-limited or not, at any temperature that the paper tried, unless one foreign solid stayed favoured. The figures are rev-vdW-DF2's. Its new cases are too few for a pass. Of 6 processes that grew the metal, it grew it in 3, but all of those are just old cases with one more dose. In 6 that grew an oxide or a nitride, it grew no metal, but nothing else either. For 7 precursors, its temperatures of decomposition were a mean 219 K from the published ones (42% of the absolute temperature; +162 K with its sign), or 120 K (23%; +40 K) if their carbon can become graphite, against 85 K for guessing their median. Many of the published ones are only upper bounds, and one is disputed. On the old cases, which are no test of the changes, it grew the metal in 19 of the 24 that did (RPBE in 4, and rev-vdW-DF2 in 2 if every adsorbate crowds every other), and wrongly in 3 of the 11 that didn't. It was off by 78 K (16%; +58 K) in 18 lowest reported temperatures of growth, against 47 K for guessing, and by 267 K (50%; +255 K) in 8 of decomposition, or 126 K (24%; +37 K) with graphite, against 86 K. Temperatures outside 50 to 650 °C count as those ends, and without graphite 9 of the 15 precursors didn't decompose below 650 °C. Most of the processes that grew the metal burn the ligands of Ru, Rh or Ir, and none confirms the model's growth from a chloride, or of a silicide or an aluminide. The model also missed our pass mark on published processes for Co, Cu, Ni, Pt, W and four nitrides, with no silicide or aluminide among them. They were listed beforehand, but the model was then changed after runs on closely related cycles, and a few weren't calculated. In rev-vdW-DF2 it grew the metal in 13 of 15 that did (7 if every adsorbate crowds every other, and 4 in RPBE), though two of those were only a Cu precursor's own decomposition. The count stayed at 13 until more of nitrogen's steps were added, which made it 14, but that came after these results had been seen, so the gain is no test. It grew the metal in just 2 of 12 more that had been set aside as poorer tests. It grew a conducting nitride in 2 of 10 that did, and only from 450 °C. Of 28 that gave an oxide, another nitride or nothing, it wrongly grew the conductor in 11 (4 with that crowding), and nothing in 14. With O₂ or O₃ as the only co-reactant, all 12 processes of Co, Cu, Ni and W really gave oxides, but it gave the metal in 7. It was off by a mean 122 K (23% of the absolute temperature; +89 K with its sign) in 11 lowest reported temperatures of growth, most of all on the nitrides, against 79 K for guessing their median. In 11 temperatures of decomposition, many only bounds and none on Cu or Ni, it was off by 264 K (51%; +264 K), or 135 K (26%; +84 K) with graphite, against 66 K. Those figures count as 650 °C the 2 that didn't grow below that, and the 7 that didn't decompose (1 with graphite)."], "members": [{"member": "Si2Cl6 and then H2", "note": "Any metal from the precursor by itself grows at this compound face's rates, though it would soon cover the face, so such growth may be false. MoF4 leaves as fast as its vapour pressure in the model allows at 100 to 150 °C in rev-vdW-DF2; 200 to 275 °C in r²SCAN+rVV10; 150 to 225 °C in optB88-vdW. That rate is an upper bound, and the pressure can be several powers of ten off, so any etching, onset or end of growth there is unsure. Growth counts as self-limited at 525 to 625 °C in r²SCAN+rVV10, though it's unlimited at a lower temperature. Only thresholds tell the two apart, so it may still rise in step with the dose. Near or below the simulated amounts of F*, DFT's layers rebuild the face or react, so their saturation is unsure, and a real face may go on reacting.", "rev-vdW-DF2": 0.0, "r²SCAN+rVV10": 0.0, "optB88-vdW": 0.0, "RPBE": 0.0}, {"member": "Si2H6", "note": "Any metal from the precursor by itself grows at this compound face's rates, though it would soon cover the face, so such growth may be false. MoF4 leaves as fast as its vapour pressure in the model allows at 100 to 150 °C in rev-vdW-DF2; 200 to 275 °C in r²SCAN+rVV10; 150 to 225 °C in optB88-vdW. That rate is an upper bound, and the pressure can be several powers of ten off, so any etching, onset or end of growth there is unsure. Growth counts as self-limited at 300 to 650 °C in r²SCAN+rVV10, though it's unlimited at a lower temperature. Only thresholds tell the two apart, so it may still rise in step with the dose. At 250 °C in rev-vdW-DF2 the cycles don't settle, but swing, and their mean is given. Such swings need the model's uniform layer, and may not be real. In rev-vdW-DF2 at 250 to 400 °C a dose converts or removes nearly all of the main solid in the one layer within reach, so with a deeper reach it might go on. Near or below the simulated amounts of F*, DFT's layers rebuild the face or react, so their saturation is unsure, and a real face may go on reacting.", "rev-vdW-DF2": 0.0, "r²SCAN+rVV10": 0.0, "optB88-vdW": 0.0, "RPBE": 0.0}, {"member": "Si3H8", "note": "Any metal from the precursor by itself grows at this compound face's rates, though it would soon cover the face, so such growth may be false. MoF4 leaves as fast as its vapour pressure in the model allows at 100 to 150 °C in rev-vdW-DF2; 200 to 275 °C in r²SCAN+rVV10; 150 to 225 °C in optB88-vdW. That rate is an upper bound, and the pressure can be several powers of ten off, so any etching, onset or end of growth there is unsure. Growth counts as self-limited at 300 to 650 °C in r²SCAN+rVV10, though it's unlimited at a lower temperature. Only thresholds tell the two apart, so it may still rise in step with the dose. In rev-vdW-DF2 at 275 to 400 °C a dose converts or removes nearly all of the main solid in the one layer within reach, so with a deeper reach it might go on. Near or below the simulated amounts of F*, DFT's layers rebuild the face or react, so their saturation is unsure, and a real face may go on reacting.", "rev-vdW-DF2": 0.0, "r²SCAN+rVV10": 0.0, "optB88-vdW": 0.0, "RPBE": 0.0}, {"member": "SiCl4 and then H2", "note": "Any metal from the precursor by itself grows at this compound face's rates, though it would soon cover the face, so such growth may be false. MoF4 leaves as fast as its vapour pressure in the model allows at 100 to 150 °C in rev-vdW-DF2; 200 to 275 °C in r²SCAN+rVV10; 150 to 225 °C in optB88-vdW. That rate is an upper bound, and the pressure can be several powers of ten off, so any etching, onset or end of growth there is unsure. Growth counts as self-limited at 575 to 650 °C in r²SCAN+rVV10, though it's unlimited at a lower temperature. Only thresholds tell the two apart, so it may still rise in step with the dose. Near or below the simulated amounts of F*, DFT's layers rebuild the face or react, so their saturation is unsure, and a real face may go on reacting.", "rev-vdW-DF2": 0.0, "r²SCAN+rVV10": 0.0, "optB88-vdW": 0.0, "RPBE": 0.0}, {"member": "SiH2Cl2", "note": "Any metal from the precursor by itself grows at this compound face's rates, though it would soon cover the face, so such growth may be false. MoF4 leaves as fast as its vapour pressure in the model allows at 100 to 150 °C in rev-vdW-DF2; 200 to 275 °C in r²SCAN+rVV10; 150 to 225 °C in optB88-vdW. That rate is an upper bound, and the pressure can be several powers of ten off, so any etching, onset or end of growth there is unsure. Growth counts as self-limited at 300 to 650 °C in r²SCAN+rVV10; 350 to 650 °C in optB88-vdW, though it's unlimited at a lower temperature. Only thresholds tell the two apart, so it may still rise in step with the dose. Whether the film grows up to 400 °C in rev-vdW-DF2 is reversed if a metal atom can join or leave the film with one halogen, as at a kink. In rev-vdW-DF2 at 250 to 400 °C a dose converts or removes nearly all of the main solid in the one layer within reach, so with a deeper reach it might go on. Near or below the simulated amounts of F*, DFT's layers rebuild the face or react, so their saturation is unsure, and a real face may go on reacting.", "rev-vdW-DF2": 0.0, "r²SCAN+rVV10": 0.0, "optB88-vdW": 0.0, "RPBE": 0.0}, {"member": "SiH2I2", "note": "Any metal from the precursor by itself grows at this compound face's rates, though it would soon cover the face, so such growth may be false. MoF4 leaves as fast as its vapour pressure in the model allows at 100 to 150 °C in rev-vdW-DF2; 200 to 275 °C in r²SCAN+rVV10; 150 to 225 °C in optB88-vdW. That rate is an upper bound, and the pressure can be several powers of ten off, so any etching, onset or end of growth there is unsure. Growth counts as self-limited at 300 to 650 °C in r²SCAN+rVV10, though it's unlimited at a lower temperature. Only thresholds tell the two apart, so it may still rise in step with the dose. In rev-vdW-DF2 at 250 to 400 °C a dose converts or removes nearly all of the main solid in the one layer within reach, so with a deeper reach it might go on. Near or below the simulated amounts of F*, DFT's layers rebuild the face or react, so their saturation is unsure, and a real face may go on reacting.", "rev-vdW-DF2": 0.0, "r²SCAN+rVV10": 0.0, "optB88-vdW": 0.0, "RPBE": 0.0}, {"member": "SiH3CH3", "note": "Any metal from the precursor by itself grows at this compound face's rates, though it would soon cover the face, so such growth may be false. MoF4 leaves as fast as its vapour pressure in the model allows at 100 to 150 °C in rev-vdW-DF2; 200 to 275 °C in r²SCAN+rVV10; 150 to 225 °C in optB88-vdW. That rate is an upper bound, and the pressure can be several powers of ten off, so any etching, onset or end of growth there is unsure. Growth counts as self-limited at 300 to 650 °C in r²SCAN+rVV10; 300 to 650 °C in optB88-vdW, though it's unlimited at a lower temperature. Only thresholds tell the two apart, so it may still rise in step with the dose. In rev-vdW-DF2 at 200 to 400 °C a dose converts or removes nearly all of the main solid in the one layer within reach, so with a deeper reach it might go on. Near or below the simulated amounts of F*, DFT's layers rebuild the face or react, so their saturation is unsure, and a real face may go on reacting.", "rev-vdW-DF2": 0.0, "r²SCAN+rVV10": 0.0, "optB88-vdW": 0.0, "RPBE": 0.0}, {"member": "SiH3Cl", "note": "Any metal from the precursor by itself grows at this compound face's rates, though it would soon cover the face, so such growth may be false. MoF4 leaves as fast as its vapour pressure in the model allows at 100 to 150 °C in rev-vdW-DF2; 200 to 275 °C in r²SCAN+rVV10; 150 to 225 °C in optB88-vdW. That rate is an upper bound, and the pressure can be several powers of ten off, so any etching, onset or end of growth there is unsure. Growth counts as self-limited at 300 to 325 and 400 to 650 °C in r²SCAN+rVV10; 350 to 650 °C in optB88-vdW, though it's unlimited at a lower temperature. Only thresholds tell the two apart, so it may still rise in step with the dose. In rev-vdW-DF2 at 275 to 400 °C a dose converts or removes nearly all of the main solid in the one layer within reach, so with a deeper reach it might go on. Near or below the simulated amounts of F*, DFT's layers rebuild the face or react, so their saturation is unsure, and a real face may go on reacting.", "rev-vdW-DF2": 0.0, "r²SCAN+rVV10": 0.0, "optB88-vdW": 0.0, "RPBE": 0.0}, {"member": "SiH3N(CH3)2", "note": "Any metal from the precursor by itself grows at this compound face's rates, though it would soon cover the face, so such growth may be false. MoF4 leaves as fast as its vapour pressure in the model allows at 100 to 150 °C in rev-vdW-DF2; 200 to 275 °C in r²SCAN+rVV10; 150 to 225 °C in optB88-vdW. That rate is an upper bound, and the pressure can be several powers of ten off, so any etching, onset or end of growth there is unsure. In rev-vdW-DF2 at 325 to 400 °C a dose converts or removes nearly all of the main solid in the one layer within reach, so with a deeper reach it might go on. Near or below the simulated amounts of F*, DFT's layers rebuild the face or react, so their saturation is unsure, and a real face may go on reacting.", "rev-vdW-DF2": 0.0, "r²SCAN+rVV10": 0.0, "optB88-vdW": 0.0, "RPBE": 0.0}, {"member": "SiH4", "note": "Any metal from the precursor by itself grows at this compound face's rates, though it would soon cover the face, so such growth may be false. MoF4 leaves as fast as its vapour pressure in the model allows at 100 to 150 °C in rev-vdW-DF2; 200 to 275 °C in r²SCAN+rVV10; 150 to 225 °C in optB88-vdW. That rate is an upper bound, and the pressure can be several powers of ten off, so any etching, onset or end of growth there is unsure. Growth counts as self-limited at 300 to 650 °C in r²SCAN+rVV10, though it's unlimited at a lower temperature. Only thresholds tell the two apart, so it may still rise in step with the dose. In rev-vdW-DF2 at 275 to 400 °C a dose converts or removes nearly all of the main solid in the one layer within reach, so with a deeper reach it might go on. Near or below the simulated amounts of F*, DFT's layers rebuild the face or react, so their saturation is unsure, and a real face may go on reacting.", "rev-vdW-DF2": 0.0, "r²SCAN+rVV10": 0.0, "optB88-vdW": 0.0, "RPBE": 0.0}, {"member": "SiH4 and then H2", "note": "Any metal from the precursor by itself grows at this compound face's rates, though it would soon cover the face, so such growth may be false. MoF4 leaves as fast as its vapour pressure in the model allows at 100 to 150 °C in rev-vdW-DF2; 200 to 275 °C in r²SCAN+rVV10; 150 to 225 °C in optB88-vdW. That rate is an upper bound, and the pressure can be several powers of ten off, so any etching, onset or end of growth there is unsure. Growth counts as self-limited at 300 to 650 °C in r²SCAN+rVV10, though it's unlimited at a lower temperature. Only thresholds tell the two apart, so it may still rise in step with the dose. At 250 °C in rev-vdW-DF2 the cycles don't settle, but swing, and their mean is given. Such swings need the model's uniform layer, and may not be real. In rev-vdW-DF2 at 250 to 400 °C a dose converts or removes nearly all of the main solid in the one layer within reach, so with a deeper reach it might go on. Near or below the simulated amounts of F*, DFT's layers rebuild the face or react, so their saturation is unsure, and a real face may go on reacting.", "rev-vdW-DF2": 0.0, "r²SCAN+rVV10": 0.0, "optB88-vdW": 0.0, "RPBE": 0.0}, {"member": "SiHCl3 and then H2", "note": "Any metal from the precursor by itself grows at this compound face's rates, though it would soon cover the face, so such growth may be false. MoF4 leaves as fast as its vapour pressure in the model allows at 100 to 150 °C in rev-vdW-DF2; 200 to 275 °C in r²SCAN+rVV10; 150 to 225 °C in optB88-vdW. That rate is an upper bound, and the pressure can be several powers of ten off, so any etching, onset or end of growth there is unsure. Near or below the simulated amounts of F*, DFT's layers rebuild the face or react, so their saturation is unsure, and a real face may go on reacting.", "rev-vdW-DF2": 0.0, "r²SCAN+rVV10": 0.0, "optB88-vdW": 0.0, "RPBE": 0.0}], "agreement": {"margin": 25.0, "all methods but RPBE": {"on_each_member's_sign": {"agree": 0, "disagree": 0, "too_close_to_tell": 12}, "on_each_pair's_order": {"agree": 0, "disagree": 0, "too_close_to_tell": 66}}, "all methods": {"on_each_member's_sign": {"agree": 0, "disagree": 0, "too_close_to_tell": 12}, "on_each_pair's_order": {"agree": 0, "disagree": 0, "too_close_to_tell": 66}}, "r²SCAN+rVV10 against rev-vdW-DF2": {"on_each_member's_sign": {"agree": 0, "disagree": 0, "too_close_to_tell": 12}, "on_each_pair's_order": {"agree": 0, "disagree": 0, "too_close_to_tell": 66}, "mean_difference": 0.0, "mean_absolute_difference_as_percent_of_the_mean_size": null, "mean_absolute_difference_in_changes_between_members_as_percent_of_their_mean_size": null}, "optB88-vdW against rev-vdW-DF2": {"on_each_member's_sign": {"agree": 0, "disagree": 0, "too_close_to_tell": 12}, "on_each_pair's_order": {"agree": 0, "disagree": 0, "too_close_to_tell": 66}, "mean_difference": 0.0, "mean_absolute_difference_as_percent_of_the_mean_size": null, "mean_absolute_difference_in_changes_between_members_as_percent_of_their_mean_size": null}, "RPBE against rev-vdW-DF2": {"on_each_member's_sign": {"agree": 0, "disagree": 0, "too_close_to_tell": 12}, "on_each_pair's_order": {"agree": 0, "disagree": 0, "too_close_to_tell": 66}, "mean_difference": 0.0, "mean_absolute_difference_as_percent_of_the_mean_size": null, "mean_absolute_difference_in_changes_between_members_as_percent_of_their_mean_size": null}}}]}